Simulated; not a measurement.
{"formula": "LaYCu4", "space_group": "Immm", "property": "orbital make-up of the electronic states", "method": {"name": "r²SCAN, with Löwdin's projections of the states", "program": "our DFT code", "known_error": "In our tests on 61 crystals, our DFT code and VASP agreed within 0.05 eV on a centre and 1 point on a share nine times in ten, but another choice of orbitals often changes a share by 10 to 60% of itself, and typically moves a centre by 0.1 eV, or by 0.3 for an early metal's d and 0.7 for a metal's p."}, "notes": ["Our DFT code projects the states on free atoms' orbitals, made orthogonal by Löwdin's method, and our own script averages over energy, so counts and shares are approximate.", "A shell's centre is the mean energy of the middle 80% of its filled states, over all its element's atoms, and its marks are the means around their 10% and 90% points. Its count includes its share of the bonds, so a formally empty shell has one too.", "Energies are from the Fermi level, and states are counted down to −12 eV, or −17 for La 5d and Y 4d. A shell may have gaps between its marks, so its centre is a mean and needn't be a level. Weight in a distant band can pull a mark far out, and the centre too.", "Densities of states are of both spins, and are converged to about 5%, except beside narrow peaks and in dips. Those at the Fermi level are averaged over about 0.1 eV, so beside a steep edge they take in its tail.", "The rest of the states lies in shells that aren't named, such as most elements' outer s, or in no orbital, as between the atoms. Most metals' empty p shells aren't projected on, so their neighbours' counts and shares take in part of that weight.", "The d shells of La and Y are wide enough to take in part of the neighbours' states, so their weight in the filled states and at the Fermi level can be too high.", "The f shell of La is empty in the free atom, so its count is mixed in from other states, and its weight in the filled states and at the Fermi level depends much on the projection."], "caution": "The crystal's structure or ground state is in some doubt; see the notes after the results.", "structure": {"cell": {"a": 4.233, "b": 7.358, "c": 7.469}, "sites": [["La", "2a", 0, 0, 0], ["Y", "2c", 0.5, 0.5, 0], ["Cu", "8l", 0, 0.3338, 0.2415]], "relaxed_in": "r²SCAN", "starting_structure": "a guess, made by putting other elements into another crystal's structure, and relaxing or resizing it with learned potentials"}, "values": {"filled_shells": {"La 5d": {"electrons_per_atom": 2.5, "centre_eV": -2.41, "lower_mark_eV": -4.8, "upper_mark_eV": -0.3}, "La 4f": {"electrons_per_atom": 0.2, "centre_eV": -1.95, "lower_mark_eV": -3.9, "upper_mark_eV": -0.2}, "Y 4d": {"electrons_per_atom": 2.1, "centre_eV": -2.23, "lower_mark_eV": -4.6, "upper_mark_eV": -0.2}, "Cu 3d": {"electrons_per_atom": 9.7, "centre_eV": -3.23, "lower_mark_eV": -4.0, "upper_mark_eV": -2.4}}, "states_at_the_fermi_level_per_eV_per_atom": 0.53, "mean_states_per_eV_per_atom_in_ranges_from_the_fermi_level": {"−1.5 to 0 eV": 0.45, "−0.3 to 0 eV": 0.57, "0 to 0.3 eV": 0.6, "0 to 1.5 eV": 0.81}, "shares_at_the_fermi_level_percent": {"La 5d": 28, "Y 4d": 27, "Cu 3d": 8, "La 4f": 3, "the rest": 34}, "states_at_the_fermi_level_per_eV_per_atom_of_its_element": {"La 5d": 0.89, "La 4f": 0.11, "Y 4d": 0.85, "Cu 3d": 0.064}}, "ground_state": {"method": "r²SCAN", "program": "our DFT code", "energy_above_hull_meV_per_atom": 11, "magnetic_order": "none"}, "notes_on_the_results": {"notes": ["Within 1.5 eV of the Fermi level the density of states, per eV and atom and averaged over about 0.1 eV, is highest (1.05) at +0.95 eV. Within 1.5 eV of the Fermi level it is lowest (0.30) at −0.85 eV.", "The remaining notes are on the crystal's structure and ground state.", "The crystal's relaxation moved far from the starting structure.", "The crystal's relaxation began in space group Imm2 with 6 atoms in the primitive cell, and ended within 0.03 Å of the higher symmetry of space group Immm."]}, "run_times": {"this_property": ["Our DFT code, r²SCAN single point with density of states (6 atoms, 10×10×10 k-mesh, 18×18×18 k-mesh for the density of states): 65 s on 16 vCPUs (AMD EPYC)."]}}